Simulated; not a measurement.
{"formula": "Ba7Ti2Ta4O21", "space_group": "R-3m", "property": "infrared spectrum", "method": {"name": "r²SCAN, from the harmonic vibrations at Γ and the Born charges", "program": "dft", "known_error": "In our tests of r²SCAN on 200 measured infrared and Raman lines of 41 crystals, half of the frequencies were within 1.6% and nine in ten within 7%, soft ones worst, but no intensity was compared with a measurement."}, "notes": ["By symmetry, the optical modes are 12A1g + 15Eg, seen in Raman spectra alone; 14A2u + 18Eu, seen in infrared spectra alone; and 4A1u + 3A2g, seen in neither.", "Only a few kinds of bond are examined in naming a mode's motion, so it may also stretch others.", "The lines are at their harmonic, transverse frequencies. Stability away from Γ wasn't calculated. Intensities are areas, averaged over directions and for a mole of the formula as it's written. A relative one has the largest as 100, and is null where symmetry forbids the line. Brackets give the direction of the field that is absorbed. Only the main shares of the kinetic energy are given.", "The values leave out spin–orbit coupling.", "The remaining notes are on the crystal's structure and ground state.", "In a wide-gap oxide of Ti, V, Nb, Ta, Mo or W, the gap in r²SCAN is typically 0 to 15% below the measured edge of absorption, by our tests."], "structure": {"cell": {"a": 5.767, "c": 49.67}, "sites": [["Ba", "3a", 0, 0, 0], ["Ba", "6c", 0, 0, 0.1503], ["Ba", "6c", 0, 0, 0.2357], ["Ba", "6c", 0, 0, 0.3818], ["Ti", "6c", 0, 0, 0.0747], ["Ta", "6c", 0, 0, 0.3081], ["Ta", "6c", 0, 0, 0.4553], ["O", "9e", 0.5, 0, 0], ["O", "18h", 0.1634, 0.8366, 0.0924], ["O", "18h", 0.1637, 0.8363, 0.4726], ["O", "18h", 0.1643, 0.8357, 0.7127]], "relaxed_in": "r²SCAN", "starting_structure": "a guess, made by putting other elements into another crystal's structure, and relaxing or resizing it with learned potentials"}, "values": {"infrared_active_lines": 32, "strongest_line_cm-1": 199, "its_intensity_km_per_mol": 12227, "total_intensity_km_per_mol": 41519, "highest_polar_longitudinal_frequency_cm-1": 867, "lines": [{"frequency_cm-1": 47, "symmetry": "Eu (⊥ c)", "relative_intensity": 4, "raman_active": false, "kinetic_energy": "Ba 54%, Ta 35%"}, {"frequency_cm-1": 55, "symmetry": "Eg", "relative_intensity": null, "raman_active": true, "kinetic_energy": "Ba 47%, Ta 31%"}, {"frequency_cm-1": 89, "symmetry": "A2u (∥ c)", "relative_intensity": 3, "raman_active": false, "kinetic_energy": "Ba 81%"}, {"frequency_cm-1": 91, "symmetry": "Eu (⊥ c)", "relative_intensity": 0, "raman_active": false, "kinetic_energy": "Ba 81%"}, {"frequency_cm-1": 92, "symmetry": "A1g", "relative_intensity": null, "raman_active": true, "kinetic_energy": "Ba 70%, Ta 22%"}, {"frequency_cm-1": 97, "symmetry": "A2g", "relative_intensity": null, "raman_active": false, "kinetic_energy": "O 100%"}, {"frequency_cm-1": 97, "symmetry": "Eg", "relative_intensity": null, "raman_active": true, "kinetic_energy": "Ba 73%, Ta 21%"}, {"frequency_cm-1": 107, "symmetry": "A1g", "relative_intensity": null, "raman_active": true, "kinetic_energy": "Ba 83%"}, {"frequency_cm-1": 111, "symmetry": "Eg", "relative_intensity": null, "raman_active": true, "kinetic_energy": "Ba 94%"}, {"frequency_cm-1": 111, "symmetry": "A2u (∥ c)", "relative_intensity": 0, "raman_active": false, "kinetic_energy": "Ba 76%, Ta 22%"}, {"frequency_cm-1": 113, "symmetry": "A1u", "relative_intensity": null, "raman_active": false, "kinetic_energy": "O 100%"}, {"frequency_cm-1": 117, "symmetry": "A1g", "relative_intensity": null, "raman_active": true, "kinetic_energy": "Ba 90%"}, {"frequency_cm-1": 119, "symmetry": "Eu (⊥ c)", "relative_intensity": 1, "raman_active": false, "kinetic_energy": "Ba 89%"}, {"frequency_cm-1": 123, "symmetry": "A2u (∥ c)", "relative_intensity": 0, "raman_active": false, "kinetic_energy": "Ba 80%, Ta 19%"}, {"frequency_cm-1": 137, "symmetry": "A2u (∥ c)", "relative_intensity": 1, "raman_active": false, "kinetic_energy": "Ba 66%, Ta 24%"}, {"frequency_cm-1": 138, "symmetry": "A1g", "relative_intensity": null, "raman_active": true, "kinetic_energy": "Ba 45%, Ta 44%"}, {"frequency_cm-1": 139, "symmetry": "Eu (⊥ c)", "relative_intensity": 21, "raman_active": false, "kinetic_energy": "Ba 61%, Ta 19%, O 19%"}, {"frequency_cm-1": 140, "symmetry": "Eg", "relative_intensity": null, "raman_active": true, "kinetic_energy": "Ba 58%, Ta 35%"}, {"frequency_cm-1": 142, "symmetry": "Eu (⊥ c)", "relative_intensity": 0, "raman_active": false, "kinetic_energy": "Ba 55%, Ta 33%"}, {"frequency_cm-1": 151, "symmetry": "A2u (∥ c)", "relative_intensity": 1, "raman_active": false, "kinetic_energy": "Ta 48%, Ba 43%"}, {"frequency_cm-1": 153, "symmetry": "Eu (⊥ c)", "relative_intensity": 0, "raman_active": false, "kinetic_energy": "O 98%"}, {"frequency_cm-1": 160, "symmetry": "Eg", "relative_intensity": null, "raman_active": true, "kinetic_energy": "O 44%, Ta 43%"}, {"frequency_cm-1": 173, "symmetry": "Eg", "relative_intensity": null, "raman_active": true, "kinetic_energy": "O 67%, Ti 16%"}, {"frequency_cm-1": 175, "symmetry": "A1u", "relative_intensity": null, "raman_active": false, "kinetic_energy": "O 100%"}, {"frequency_cm-1": 178, "symmetry": "Eu (⊥ c)", "relative_intensity": 2, "raman_active": false, "kinetic_energy": "O 66%, Ti 22%"}, {"frequency_cm-1": 196, "symmetry": "A1g", "relative_intensity": null, "raman_active": true, "kinetic_energy": "Ta 78%"}, {"frequency_cm-1": 199, "symmetry": "Eu (⊥ c)", "relative_intensity": 100, "raman_active": false, "kinetic_energy": "O 62%, Ta 34%"}, {"frequency_cm-1": 212, "symmetry": "A2g", "relative_intensity": null, "raman_active": false, "kinetic_energy": "O 100%"}, {"frequency_cm-1": 220, "symmetry": "Eu (⊥ c)", "relative_intensity": 2, "raman_active": false, "kinetic_energy": "O 88%"}, {"frequency_cm-1": 221, "symmetry": "Eg", "relative_intensity": null, "raman_active": true, "kinetic_energy": "O 80%"}, {"frequency_cm-1": 245, "symmetry": "A1u", "relative_intensity": null, "raman_active": false, "kinetic_energy": "O 100%"}, {"frequency_cm-1": 265, "symmetry": "A2g", "relative_intensity": null, "raman_active": false, "kinetic_energy": "O 100%"}, {"frequency_cm-1": 272, "symmetry": "A2u (∥ c)", "relative_intensity": 6, "raman_active": false, "kinetic_energy": "Ti 40%, O 33%, Ta 25%"}, {"frequency_cm-1": 277, "symmetry": "Eg", "relative_intensity": null, "raman_active": true, "kinetic_energy": "O 66%, Ta 28%"}, {"frequency_cm-1": 281, "symmetry": "A1g", "relative_intensity": null, "raman_active": true, "kinetic_energy": "Ti 58%, Ta 21%, O 20%"}, {"frequency_cm-1": 284, "symmetry": "Eu (⊥ c)", "relative_intensity": 5, "raman_active": false, "kinetic_energy": "O 98%"}, {"frequency_cm-1": 284, "symmetry": "A1u", "relative_intensity": null, "raman_active": false, "kinetic_energy": "O 100%"}, {"frequency_cm-1": 297, "symmetry": "Eg", "relative_intensity": null, "raman_active": true, "kinetic_energy": "O 86%"}, {"frequency_cm-1": 305, "symmetry": "Eu (⊥ c)", "relative_intensity": 27, "raman_active": false, "kinetic_energy": "O 64%, Ti 36%"}, {"frequency_cm-1": 314, "symmetry": "Eg", "relative_intensity": null, "raman_active": true, "kinetic_energy": "O 69%, Ti 28%"}, {"frequency_cm-1": 324, "symmetry": "A2u (∥ c)", "relative_intensity": 39, "raman_active": false, "kinetic_energy": "O 65%, Ti 29%"}, {"frequency_cm-1": 339, "symmetry": "Eu (⊥ c)", "relative_intensity": 4, "raman_active": false, "kinetic_energy": "O 93%"}, {"frequency_cm-1": 362, "symmetry": "Eg", "relative_intensity": null, "raman_active": true, "kinetic_energy": "O 95%"}, {"frequency_cm-1": 391, "symmetry": "Eu (⊥ c)", "relative_intensity": 1, "raman_active": false, "kinetic_energy": "O 96%"}, {"frequency_cm-1": 402, "symmetry": "Eg", "relative_intensity": null, "raman_active": true, "kinetic_energy": "O 99%"}, {"frequency_cm-1": 422, "symmetry": "A2u (∥ c)", "relative_intensity": 0, "raman_active": false, "kinetic_energy": "O 99%"}, {"frequency_cm-1": 423, "symmetry": "Eu (⊥ c)", "relative_intensity": 0, "raman_active": false, "kinetic_energy": "O 100%"}, {"frequency_cm-1": 427, "symmetry": "A1g", "relative_intensity": null, "raman_active": true, "kinetic_energy": "O 97%"}, {"frequency_cm-1": 430, "symmetry": "A2u (∥ c)", "relative_intensity": 0, "raman_active": false, "kinetic_energy": "O 94%"}, {"frequency_cm-1": 440, "symmetry": "A1g", "relative_intensity": null, "raman_active": true, "kinetic_energy": "O 92%"}, {"frequency_cm-1": 452, "symmetry": "A2u (∥ c)", "relative_intensity": 1, "raman_active": false, "kinetic_energy": "O 83%"}, {"frequency_cm-1": 465, "symmetry": "A1g", "relative_intensity": null, "raman_active": true, "kinetic_energy": "O 80%, Ti 18%"}, {"frequency_cm-1": 504, "symmetry": "Eu (⊥ c)", "relative_intensity": 25, "raman_active": false, "kinetic_energy": "O 100%", "motion": "stretches Ta–O"}, {"frequency_cm-1": 520, "symmetry": "Eg", "relative_intensity": null, "raman_active": true, "kinetic_energy": "O 93%", "motion": "stretches Ti–O"}, {"frequency_cm-1": 524, "symmetry": "Eu (⊥ c)", "relative_intensity": 38, "raman_active": false, "kinetic_energy": "O 91%", "motion": "stretches Ti–O"}, {"frequency_cm-1": 570, "symmetry": "A2u (∥ c)", "relative_intensity": 29, "raman_active": false, "kinetic_energy": "O 95%", "motion": "stretches Ta–O"}, {"frequency_cm-1": 573, "symmetry": "Eg", "relative_intensity": null, "raman_active": true, "kinetic_energy": "O 82%, Ti 15%", "motion": "stretches Ta–O and Ti–O"}, {"frequency_cm-1": 576, "symmetry": "Eu (⊥ c)", "relative_intensity": 0, "raman_active": false, "kinetic_energy": "O 84%", "motion": "stretches Ta–O and Ti–O"}, {"frequency_cm-1": 689, "symmetry": "Eg", "relative_intensity": null, "raman_active": true, "kinetic_energy": "O 91%", "motion": "stretches Ta–O"}, {"frequency_cm-1": 696, "symmetry": "Eu (⊥ c)", "relative_intensity": 21, "raman_active": false, "kinetic_energy": "O 91%", "motion": "stretches Ta–O"}, {"frequency_cm-1": 734, "symmetry": "A1g", "relative_intensity": null, "raman_active": true, "kinetic_energy": "O 89%", "motion": "stretches Ti–O"}, {"frequency_cm-1": 744, "symmetry": "A2u (∥ c)", "relative_intensity": 1, "raman_active": false, "kinetic_energy": "O 93%", "motion": "stretches Ta–O and Ti–O"}, {"frequency_cm-1": 780, "symmetry": "A1g", "relative_intensity": null, "raman_active": true, "kinetic_energy": "O 96%", "motion": "stretches Ta–O and Ti–O"}, {"frequency_cm-1": 811, "symmetry": "A2u (∥ c)", "relative_intensity": 0, "raman_active": false, "kinetic_energy": "O 100%", "motion": "stretches Ta–O"}, {"frequency_cm-1": 861, "symmetry": "A1g", "relative_intensity": null, "raman_active": true, "kinetic_energy": "O 97%", "motion": "stretches Ta–O"}, {"frequency_cm-1": 863, "symmetry": "A2u (∥ c)", "relative_intensity": 1, "raman_active": false, "kinetic_energy": "O 97%", "motion": "stretches Ta–O"}]}, "ground_state": {"method": "r²SCAN", "program": "dft", "energy_above_hull_meV_per_atom": 2, "magnetic_order": "none"}, "notes_on_the_results": {"notes": ["The Born charges, as means over directions and each element's atoms, are 2.84 for Ba, 5.45 for Ti, 6.35 for Ta and −2.67 for O. A line's dipole needn't follow from the mean Born charges, since their principal values run from 2.18 to 3.52 for Ba, from 4.81 to 7.30 for Ta and from −5.09 to −1.70 for O."]}, "run_times": {"this_property": ["r²SCAN DFPT Γ-point phonons, permittivity and Born charges with their ground state (34 atoms, 25 k-points, further k-points of its own for the field's response): 75 s on 16 vCPUs (AMD EPYC)."]}}